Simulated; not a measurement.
{"series": "Ordered monolayers: R = 12,12,12-trifluorododecyl; bare rutile TiO₂(110); 2.61 molecules per nm²", "what_changes": "the head", "about": "These values are gathered from the members' own records, and the series may have further members that aren't given here. A pair of members is compared in the methods that have both. The methods disagree on it if two put it in opposite orders, each by more than any stated margin, and it's otherwise too close to tell if one is within that margin. Signs are counted likewise. A percentage is null where the mean size is within the margin. Agreement between methods doesn't show that they're right.", "quantities": [{"quantity": "the energy of the equation, per molecule, in eV", "methods_and_checks": ["Plane-wave PAW DFT in VASP 6.6.1, at 0 K with no vibrations. rev-vdW-DF2 relaxed the structures, and r²SCAN+rVV10, optB88-vdW and BEEF-vdW are single points on those. These calculations missed our marks against measured monolayers, as their changes of work function are off by 69 to 87%, mostly too negative, and their energies are unchecked. A second, harder search of 55 random layers found a packing over 0.1 eV lower for 3 of them, by up to 0.3 eV (16%). It moved their changes of work function, which depend strongly on the packing, by about 0.14 eV (12%) on average, and by up to 1.6 eV."], "members": [{"member": "R–COOH → RCOO* + H*", "rev-vdW-DF2": -2.62, "r²SCAN+rVV10": -2.88, "optB88-vdW": -3.15, "BEEF-vdW": -2.08}, {"member": "R–PO(OH)₂ → RPO₃H* + H*", "rev-vdW-DF2": -3.55, "r²SCAN+rVV10": -3.87, "optB88-vdW": -4.13, "BEEF-vdW": -2.8}, {"member": "R–SH → RS* + H*", "rev-vdW-DF2": -1.85, "r²SCAN+rVV10": -2.0, "optB88-vdW": -2.34, "BEEF-vdW": -1.26}], "agreement": {"margin": 0.1, "all methods": {"on_each_member's_sign": {"agree": 3, "disagree": 0}, "on_each_pair's_order": {"agree": 3, "disagree": 0}}, "r²SCAN+rVV10 against rev-vdW-DF2": {"on_each_member's_sign": {"agree": 3, "disagree": 0}, "on_each_pair's_order": {"agree": 3, "disagree": 0}, "mean_difference": -0.243, "mean_absolute_difference_as_percent_of_the_mean_size": 9.1, "mean_absolute_difference_in_changes_between_members_as_percent_of_their_mean_size": 10.0}, "optB88-vdW against rev-vdW-DF2": {"on_each_member's_sign": {"agree": 3, "disagree": 0}, "on_each_pair's_order": {"agree": 3, "disagree": 0}, "mean_difference": -0.533, "mean_absolute_difference_as_percent_of_the_mean_size": 20.0, "mean_absolute_difference_in_changes_between_members_as_percent_of_their_mean_size": 5.3}, "BEEF-vdW against rev-vdW-DF2": {"on_each_member's_sign": {"agree": 3, "disagree": 0}, "on_each_pair's_order": {"agree": 3, "disagree": 0}, "mean_difference": 0.627, "mean_absolute_difference_as_percent_of_the_mean_size": 23.4, "mean_absolute_difference_in_changes_between_members_as_percent_of_their_mean_size": 12.4}}}, {"quantity": "the change of work function, in eV", "methods_and_checks": ["Plane-wave PAW DFT in VASP 6.6.1, at 0 K with no vibrations. rev-vdW-DF2 relaxed the structures, and r²SCAN+rVV10, optB88-vdW and BEEF-vdW are single points on those. These calculations missed our marks against measured monolayers, as their changes of work function are off by 69 to 87%, mostly too negative, and their energies are unchecked. A second, harder search of 55 random layers found a packing over 0.1 eV lower for 3 of them, by up to 0.3 eV (16%). It moved their changes of work function, which depend strongly on the packing, by about 0.14 eV (12%) on average, and by up to 1.6 eV."], "members": [{"member": "R–COOH → RCOO* + H*", "rev-vdW-DF2": -0.35, "r²SCAN+rVV10": -0.37, "optB88-vdW": -0.34, "BEEF-vdW": -0.25}, {"member": "R–PO(OH)₂ → RPO₃H* + H*", "rev-vdW-DF2": -0.89, "r²SCAN+rVV10": -0.89, "optB88-vdW": -0.89, "BEEF-vdW": -0.82}, {"member": "R–SH → RS* + H*", "rev-vdW-DF2": -0.34, "r²SCAN+rVV10": -0.28, "optB88-vdW": -0.34, "BEEF-vdW": -0.27}], "agreement": {"margin": 0.3, "all methods": {"on_each_member's_sign": {"agree": 1, "disagree": 0, "too_close_to_tell": 2}, "on_each_pair's_order": {"agree": 2, "disagree": 0, "too_close_to_tell": 1}}, "r²SCAN+rVV10 against rev-vdW-DF2": {"on_each_member's_sign": {"agree": 2, "disagree": 0, "too_close_to_tell": 1}, "on_each_pair's_order": {"agree": 2, "disagree": 0, "too_close_to_tell": 1}, "mean_difference": 0.0133, "mean_absolute_difference_as_percent_of_the_mean_size": 5.1, "mean_absolute_difference_in_changes_between_members_as_percent_of_their_mean_size": 14.5}, "optB88-vdW against rev-vdW-DF2": {"on_each_member's_sign": {"agree": 3, "disagree": 0}, "on_each_pair's_order": {"agree": 2, "disagree": 0, "too_close_to_tell": 1}, "mean_difference": 0.00333, "mean_absolute_difference_as_percent_of_the_mean_size": 0.6, "mean_absolute_difference_in_changes_between_members_as_percent_of_their_mean_size": 1.8}, "BEEF-vdW against rev-vdW-DF2": {"on_each_member's_sign": {"agree": 1, "disagree": 0, "too_close_to_tell": 2}, "on_each_pair's_order": {"agree": 2, "disagree": 0, "too_close_to_tell": 1}, "mean_difference": 0.08, "mean_absolute_difference_as_percent_of_the_mean_size": 15.2, "mean_absolute_difference_in_changes_between_members_as_percent_of_their_mean_size": 5.5}}}]}